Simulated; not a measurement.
{"material": "I4₁/a NbO₂(100) on P6₃/mmc MoTe₂(0001)", "family": "junctions of semiconductors and insulators", "design": {"substrate": "MoTe2", "film": "NbO2", "fit": 1}, "method": "One abrupt interface between two stoichiometric slabs in vacuum, at 0 K, with the film strained to the substrate. Indices are on the axes of each space group's standard setting. Each crystal was relaxed beforehand in r²SCAN+rVV10 in VASP. The learned potential PET-MAD ranked its faces and endings, and with D3 chose the arrangement, and but for magnetic metals and some other magnets set the film's thinning and inner displacements and each slab's far face, which DFT holds as they are. r²SCAN+rVV10 in our DFT code (PAW, 480 eV, dipole correction) relaxed up to 6 Å on each side of the interface, and the same atoms of each slab alone, for up to three pairs of endings. The values are those of the pair with the highest work of separation less the cost of its two cuts, which is the potential's less what the bare slabs gain in DFT. Band edges are those of the unstrained bulk crystals in HSE06, plus any spin–orbit shift from r²SCAN in VASP, lined up by the atoms' potentials in each slab's middle, and followed to the interface along any field there.", "check_against_measurements": {"summary": "The valence offsets were compared with published measurements on 103 pairs, whatever face was measured, and the conduction offsets on 40, many of them derived from measured gaps. They were 0.91 and 0.93 eV off (root mean square). Half of the valence offsets were within 0.38 eV, but 19 missed by over 1 eV, and the worst by 3.9 eV. Sorted afterwards, those with a face that is said to be made neutral by a partly filled plane, or with a warning of a field, did no better than predicting no change, and those with a gap of over 6 eV were about 1.2 eV off. The work and the dipole are unchecked. About a fifth of the library was added after this comparison: most of its magnets, ordered alloys and semimetals, every crystal of over 24 atoms, and those with Pr, Nd or a noble gas.", "properties": {"valence offset": {"bar": "missed, with a mean error in a change of 0.92 eV, against a bar of 0.35 and 1.76 for predicting no change", "least_change_taken_as_resolved": "0.95 eV"}, "conduction offset": {"bar": "missed, with a mean error in a change of 0.70 eV, against a bar of 0.35 and 1.42 for predicting no change", "least_change_taken_as_resolved": "0.95 eV"}}}, "known_limit": "Our DFT code often warns that a k-mesh, which is shifted off Γ, lacks the crystal's symmetry. For 107 bulk crystals with that warning, the HSE06 gaps were within 0.1 eV of VASP's. Its effect on the slabs is untested.", "warnings": ["Only those faces of NbO₂ that have small cells were tried, so it may have one of lower energy.", "Nothing tests how far the two crystals would react in time, or whether this interface could be grown. Other faces, endings or oxygen contents can give very different values."], "caution": "Some of these results are doubtful; see the notes after them.", "substrate": {"formula": "MoTe2", "space_group": "P6_3/mmc", "lattice_lengths_A": [3.546, 3.546, 14.239], "face": "(0001)", "cells_in_the_ending": 1, "outer_planes_before_relaxing": "Te, Mo at 1.8 Å", "on_the_relaxed_bare_face": "each element's outermost atom lies at a depth of 0.0 Å for Te and 1.8 Å for Mo", "hse06_gap_eV": 1.21, "r2scan_rvv10_gap_without_spin_orbit_coupling_eV": 0.9, "spin_orbit_coupling_included": true, "bare_ionisation_energy_eV": 5.14, "bare_electron_affinity_eV": 3.93}, "film": {"formula": "NbO2", "space_group": "I4_1/a", "lattice_lengths_A": [13.685, 13.685, 5.986], "face": "(100)", "cells_in_the_ending": 1, "outer_planes_before_relaxing": "O₄, Nb₈O₈ at 1.5 Å, O₄ at 3.0 Å", "on_the_relaxed_bare_face": "each element's outermost atom lies at a depth of 0.0 Å for O and 1.1 Å for Nb", "note": "The lattice lengths are the unstrained crystal's, and the bare levels the strained film's.", "hse06_gap_eV": 1.52, "r2scan_rvv10_gap_without_spin_orbit_coupling_eV": 0.72, "spin_orbit_coupling_included": true, "bare_ionisation_energy_eV": 4.81, "bare_electron_affinity_eV": 3.29}, "fit": "1 cell of NbO₂(100) on 8 of MoTe₂(0001), with [001] along [1-100], in 87.1 Å² and 288 atoms; the film is strained by +3.6% and +2.6% in the plane and −2.0% along its normal", "values": {"valence_offset_eV": -0.17, "conduction_offset_eV": 0.14, "work_of_separation_J_per_m2": 0.35, "shortest_distance_across_A": 3.24, "interface_dipole_eV": -0.5, "alignment": "between types I and II, as the two conduction edges are nearly level"}, "standard_errors": {"valence_offset_eV": 0.01, "conduction_offset_eV": 0.01, "shortest_distance_across_A": 0.01}, "definitions": {"valence_offset_eV": "The film's valence edge less the substrate's.", "conduction_offset_eV": "The film's conduction edge less the substrate's.", "work_of_separation_J_per_m2": "The energy to part the interface into two relaxed slabs, with the film still strained.", "shortest_distance_across_A": "The shortest distance between an atom of the substrate and one of the film.", "interface_dipole_eV": "How far joining raises the film's levels against the substrate's, from where a common vacuum level puts them.", "standard_errors": "Rough allowances for tied endings, a field in a slab, charge in r²SCAN's bands or a semimetal's gap on the k-mesh. They aren't statistical, and leave out the method's own error."}, "search": ["the learned potential PET-MAD, with D3's dispersion, relaxed 32 placings of 2 pairs of endings, and has a work of separation of 0.31 J/m² for this one", "MoTe₂ ends, before relaxing and in one cell of its face, in Te, Mo at 1.8 Å", "NbO₂ ends, before relaxing and in one cell of its face, in O₄, Nb₈O₈ at 1.5 Å, O₄ at 3.0 Å"], "other_endings": ["in the same DFT with NbO₂ ending in another arrangement of the same planes, which ranks 0.01 J/m² behind: valence offset −0.16 eV, conduction offset +0.15 eV, dipole −0.49 eV and work of separation 0.35 J/m², with a bare ionisation energy of 4.80 eV for NbO₂ and O–Te nearest across (its joined cell's furthest atom, of O, moved 0.27 Å; less sure, for next to no gap in the joined cell and states deep in a bare slab's gap)", "another pair of endings ties with the first, in this ranking or in the potential's alone, so its values could have come first"], "bonding": "shortest distance across 3.24 Å (O–Te, the film's atom first); contacts within 1.17 times their covalent radii and 0.7 Å of both atoms' shortest: none", "structure": {"cell_A": [[0.0, 6.142, 0.0], [-14.183, 0.0, 0.0], [0.0, 0.0, 67.2]], "symbols": "Te Mo Te Te Mo Te Te Mo Te Te Mo Te Te Mo Te Te Mo Te Te Mo Te Te Mo Te Te Mo Te Te Mo Te Te Mo Te Te Mo Te Te Mo Te Te Mo Te Te Mo Te Te Mo Te Te Mo Te Te Mo Te Te Mo Te Te Mo Te Te Mo Te Te Mo Te Te Mo Te Te Mo Te Te Mo Te Te Mo Te Te Mo Te Te Mo Te Te Mo Te Te Mo Te Te Mo Te Te Mo Te O O O O Nb Nb O O Nb Nb O O Nb Nb O O O O Nb Nb O O O O O O O O Nb Nb O O O O Nb Nb O O Nb Nb O O Nb Nb O O O O O O O O Nb Nb O O Nb Nb O O Nb Nb O O O O Nb Nb O O O O O O O O Nb Nb O O O O Nb Nb O O Nb Nb O O Nb Nb O O O O O O O O Nb Nb Nb Nb O O O O Nb Nb O O O O Nb Nb O O O O O O O O Nb Nb O O O O Nb Nb O O Nb Nb O O Nb Nb O O O O O O O O Nb Nb O O Nb Nb O O Nb Nb O O O O Nb Nb O O O O O O O O Nb Nb O O O O Nb Nb O O Nb Nb O O Nb Nb O O O O", "substrate_atoms": 96, "positions_from_the_learned_potential_A": [[-8.87, 1.02, 6.9], [-10.64, 2.05, 8.69], [-8.87, 1.02, 10.48], [-10.64, 2.05, 13.96], [-8.86, 1.02, 15.76], [-10.64, 2.05, 17.55], [-8.86, 1.02, 21.08], [-10.64, 2.05, 22.88], [-8.86, 1.02, 24.67], [-10.61, 1.99, 28.16], [-8.81, 0.98, 29.94], [-10.6, 1.99, 31.69], [-10.64, 4.09, 6.9], [-12.42, 5.12, 8.69], [-10.64, 4.09, 10.48], [-12.41, 5.12, 13.96], [-10.64, 4.09, 15.76], [-12.41, 5.12, 17.55], [-10.64, 4.09, 21.08], [-12.41, 5.12, 22.88], [-10.64, 4.09, 24.67], [-12.38, 5.07, 28.16], [-10.62, 4.05, 29.94], [-12.36, 5.06, 31.79], [-5.32, 1.02, 6.9], [-7.1, 2.05, 8.69], [-5.32, 1.02, 10.48], [-7.09, 2.05, 13.96], [-5.32, 1.02, 15.76], [-7.09, 2.05, 17.55], [-5.32, 1.02, 21.08], [-7.09, 2.05, 22.88], [-5.32, 1.02, 24.67], [-7.05, 2.0, 28.15], [-5.31, 0.95, 29.96], [-7.06, 1.99, 31.78], [-7.1, 4.09, 6.9], [-8.87, 5.12, 8.69], [-7.1, 4.09, 10.48], [-8.86, 5.12, 13.96], [-7.09, 4.09, 15.76], [-8.86, 5.12, 17.55], [-7.09, 4.09, 21.08], [-8.86, 5.12, 22.88], [-7.09, 4.09, 24.67], [-8.82, 5.06, 28.16], [-7.03, 4.03, 29.95], [-8.81, 5.07, 31.69], [-1.78, 1.02, 6.9], [-3.55, 2.05, 8.69], [-1.78, 1.02, 10.48], [-3.55, 2.05, 13.96], [-1.77, 1.02, 15.76], [-3.55, 2.05, 17.55], [-1.77, 1.02, 21.08], [-3.55, 2.05, 22.88], [-1.77, 1.02, 24.67], [-3.51, 1.99, 28.18], [-1.71, 0.99, 29.96], [-3.53, 1.99, 31.7], [-3.55, 4.09, 6.9], [-5.33, 5.12, 8.69], [-3.55, 4.09, 10.48], [-5.32, 5.12, 13.96], [-3.55, 4.09, 15.76], [-5.32, 5.12, 17.55], [-3.55, 4.09, 21.08], [-5.32, 5.12, 22.88], [-3.55, 4.09, 24.67], [-5.28, 5.07, 28.15], [-3.53, 4.05, 29.96], [-5.29, 5.06, 31.79], [-12.42, 1.02, 6.9], [-0.01, 2.05, 8.69], [-12.42, 1.02, 10.48], [-14.18, 2.05, 13.96], [-12.41, 1.02, 15.76], [-14.18, 2.05, 17.55], [-12.41, 1.02, 21.08], [-14.18, 2.05, 22.88], [-12.41, 1.02, 24.67], [-14.14, 2.0, 28.16], [-12.4, 0.96, 29.96], [-14.13, 2.0, 31.81], [-0.0, 4.09, 6.9], [-1.78, 5.12, 8.69], [-0.01, 4.09, 10.48], [-1.77, 5.12, 13.96], [0.0, 4.09, 15.76], [-1.77, 5.12, 17.55], [0.0, 4.09, 21.08], [-1.77, 5.12, 22.88], [0.0, 4.09, 24.67], [-1.73, 5.06, 28.19], [-14.12, 4.03, 29.97], [-1.72, 5.06, 31.7], [-6.18, 0.4, 60.29], [-13.28, 0.39, 60.3], [-6.19, 3.47, 60.27], [-13.27, 3.46, 60.27], [-2.65, 0.66, 58.87], [-9.74, 0.13, 58.87], [-1.25, 4.95, 59.15], [-8.34, 1.97, 59.15], [-6.42, 1.92, 59.16], [-13.51, 5.01, 59.16], [-11.11, 1.95, 59.12], [-4.02, 4.97, 59.12], [-5.95, 5.02, 59.16], [-13.04, 1.91, 59.16], [-11.19, 4.94, 59.28], [-4.1, 1.99, 59.28], [-1.18, 1.98, 59.27], [-8.26, 4.96, 59.27], [-9.73, 3.66, 58.73], [-2.64, 3.28, 58.73], [-6.16, 3.45, 57.73], [-13.26, 3.48, 57.73], [-6.18, 0.41, 57.73], [-13.27, 0.38, 57.74], [-2.54, 0.09, 57.1], [-9.65, 0.69, 57.09], [-2.58, 3.54, 56.9], [-9.67, 3.39, 56.9], [-13.16, 3.21, 55.75], [-6.07, 3.73, 55.75], [-7.68, 5.0, 55.73], [-0.59, 1.93, 55.73], [-11.63, 1.91, 55.69], [-4.54, 5.02, 55.69], [-2.66, 1.75, 55.78], [-9.76, 5.18, 55.78], [-11.71, 5.07, 55.74], [-4.61, 1.86, 55.74], [-2.28, 5.09, 55.55], [-9.36, 1.85, 55.55], [-7.47, 1.94, 55.69], [-0.38, 5.0, 55.69], [-6.06, 0.23, 55.58], [-13.16, 0.57, 55.58], [-2.59, 3.48, 54.37], [-9.7, 3.44, 54.37], [-2.61, 0.29, 54.18], [-9.69, 0.51, 54.19], [-13.27, 3.58, 53.82], [-6.17, 3.35, 53.82], [-13.29, 0.38, 53.63], [-6.18, 0.42, 53.64], [-9.77, 3.71, 52.46], [-2.66, 3.25, 52.46], [-8.31, 1.95, 52.33], [-1.21, 4.99, 52.32], [-13.5, 4.88, 52.31], [-6.42, 2.07, 52.31], [-4.14, 4.97, 52.34], [-11.24, 1.98, 52.34], [-13.15, 2.12, 52.32], [-6.04, 4.83, 52.33], [-4.2, 1.92, 52.33], [-11.29, 5.03, 52.33], [-8.17, 5.02, 52.34], [-1.08, 1.91, 52.33], [-2.67, 0.62, 52.22], [-9.74, 0.2, 52.22], [-13.27, 0.38, 51.0], [-6.18, 0.42, 51.0], [-13.26, 3.56, 50.82], [-6.19, 3.39, 50.82], [-9.7, 3.37, 50.49], [-2.59, 3.54, 50.48], [-9.7, 0.42, 50.3], [-2.61, 0.37, 50.3], [-6.12, 0.19, 49.08], [-13.23, 0.6, 49.08], [-0.62, 1.91, 48.96], [-7.7, 5.02, 48.97], [-4.58, 5.01, 48.97], [-11.67, 1.9, 48.97], [-9.83, 4.82, 48.98], [-2.76, 2.1, 48.97], [-4.65, 1.96, 48.96], [-11.73, 4.94, 48.96], [-9.48, 2.07, 48.99], [-2.37, 4.87, 48.99], [-0.48, 4.98, 48.97], [-7.58, 1.94, 48.97], [-13.2, 3.23, 48.84], [-6.13, 3.7, 48.84], [-9.68, 0.41, 47.67], [-2.61, 0.37, 47.66], [-9.7, 3.36, 47.48], [-2.6, 3.58, 47.49], [-6.18, 0.51, 47.11], [-13.26, 0.28, 47.11], [-6.19, 3.45, 46.93], [-13.27, 3.5, 46.93], [-2.68, 0.64, 45.75], [-9.75, 0.18, 45.75], [-6.41, 1.8, 45.6], [-13.51, 5.14, 45.6], [-1.21, 5.02, 45.63], [-8.3, 1.92, 45.62], [-11.23, 1.9, 45.63], [-4.15, 5.05, 45.64], [-6.06, 5.19, 45.62], [-13.13, 1.76, 45.62], [-11.3, 4.99, 45.62], [-4.2, 1.96, 45.63], [-1.08, 1.95, 45.63], [-8.17, 4.98, 45.62], [-9.76, 3.69, 45.51], [-2.65, 3.27, 45.52], [-6.18, 3.45, 44.29], [-13.27, 3.49, 44.29], [-6.16, 0.49, 44.11], [-13.28, 0.32, 44.11], [-2.61, 0.3, 43.78], [-9.68, 0.47, 43.77], [-2.61, 3.49, 43.59], [-9.7, 3.44, 43.59], [-13.21, 3.26, 42.37], [-6.14, 3.67, 42.37], [-7.71, 4.98, 42.26], [-0.61, 1.95, 42.26], [-11.67, 1.94, 42.27], [-4.58, 4.97, 42.26], [-2.74, 1.75, 42.27], [-9.85, 5.17, 42.26], [-11.74, 5.03, 42.26], [-4.64, 1.87, 42.25], [-2.38, 5.14, 42.28], [-9.46, 1.8, 42.29], [-7.57, 1.91, 42.26], [-0.49, 5.01, 42.26], [-6.11, 0.16, 42.14], [-13.23, 0.63, 42.13], [-2.59, 3.48, 40.96], [-9.7, 3.44, 40.96], [-2.61, 0.29, 40.77], [-9.69, 0.51, 40.78], [-13.27, 3.58, 40.41], [-6.17, 3.35, 40.4], [-13.29, 0.38, 40.22], [-6.18, 0.42, 40.22], [-9.81, 3.64, 39.02], [-2.71, 3.3, 39.02], [-8.39, 1.93, 38.91], [-1.29, 5.0, 38.91], [-13.58, 4.91, 39.0], [-6.5, 2.02, 39.02], [-4.17, 4.94, 38.86], [-11.26, 1.99, 38.86], [-13.2, 2.13, 38.82], [-6.11, 4.82, 38.81], [-4.24, 1.95, 38.9], [-11.33, 4.99, 38.9], [-8.2, 5.0, 38.87], [-1.1, 1.94, 38.87], [-2.71, 0.66, 38.86], [-9.8, 0.14, 38.86], [-13.29, 0.34, 37.65], [-6.22, 0.46, 37.66], [-13.33, 3.73, 37.45], [-6.24, 3.19, 37.47], [-9.69, 3.45, 36.9], [-2.6, 3.5, 36.9], [-9.68, 0.42, 36.89], [-2.6, 0.36, 36.9], [-6.13, 0.2, 35.83], [-13.24, 0.6, 35.81], [-0.59, 1.88, 35.42], [-7.62, 5.05, 35.34], [-4.61, 5.06, 35.38], [-11.73, 1.88, 35.36], [-9.94, 4.99, 35.5], [-2.82, 1.96, 35.51], [-4.76, 1.9, 35.49], [-11.85, 5.03, 35.49], [-9.44, 1.94, 35.47], [-2.36, 5.01, 35.47], [-0.42, 5.05, 35.43], [-7.52, 1.88, 35.45], [-13.24, 3.2, 35.65], [-6.12, 3.74, 35.68], [-9.7, 0.39, 34.38], [-2.6, 0.41, 34.38], [-9.68, 3.48, 34.36], [-2.59, 3.47, 34.36]], "relaxed_positions_A": [[-8.87, 1.02, 6.9], [-10.64, 2.05, 8.69], [-8.87, 1.02, 10.48], [-10.64, 2.05, 13.96], [-8.86, 1.02, 15.76], [-10.64, 2.05, 17.55], [-8.86, 1.02, 21.08], [-10.64, 2.05, 22.88], [-8.86, 1.02, 24.67], [-10.64, 2.03, 28.14], [-8.86, 1.01, 29.93], [-10.65, 2.03, 31.7], [-10.64, 4.09, 6.9], [-12.42, 5.12, 8.69], [-10.64, 4.09, 10.48], [-12.41, 5.12, 13.96], [-10.64, 4.09, 15.76], [-12.41, 5.12, 17.55], [-10.64, 4.09, 21.08], [-12.41, 5.12, 22.88], [-10.64, 4.09, 24.67], [-12.41, 5.1, 28.13], [-10.64, 4.08, 29.93], [-12.4, 5.1, 31.74], [-5.32, 1.02, 6.9], [-7.1, 2.05, 8.69], [-5.32, 1.02, 10.48], [-7.09, 2.05, 13.96], [-5.32, 1.02, 15.76], [-7.09, 2.05, 17.55], [-5.32, 1.02, 21.08], [-7.09, 2.05, 22.88], [-5.32, 1.02, 24.67], [-7.09, 2.03, 28.13], [-5.34, 0.99, 29.94], [-7.1, 2.03, 31.74], [-7.1, 4.09, 6.9], [-8.87, 5.12, 8.69], [-7.1, 4.09, 10.48], [-8.86, 5.12, 13.96], [-7.09, 4.09, 15.76], [-8.86, 5.12, 17.55], [-7.09, 4.09, 21.08], [-8.86, 5.12, 22.88], [-7.09, 4.09, 24.67], [-8.86, 5.1, 28.14], [-7.08, 4.07, 29.93], [-8.85, 5.1, 31.7], [-1.78, 1.02, 6.9], [-3.55, 2.05, 8.69], [-1.78, 1.02, 10.48], [-3.55, 2.05, 13.96], [-1.77, 1.02, 15.76], [-3.55, 2.05, 17.55], [-1.77, 1.02, 21.08], [-3.55, 2.05, 22.88], [-1.77, 1.02, 24.67], [-3.55, 2.03, 28.16], [-1.76, 1.01, 29.95], [-3.57, 2.02, 31.71], [-3.55, 4.09, 6.9], [-5.33, 5.12, 8.69], [-3.55, 4.09, 10.48], [-5.32, 5.12, 13.96], [-3.55, 4.09, 15.76], [-5.32, 5.12, 17.55], [-3.55, 4.09, 21.08], [-5.32, 5.12, 22.88], [-3.55, 4.09, 24.67], [-5.31, 5.1, 28.14], [-3.55, 4.08, 29.95], [-5.33, 5.09, 31.76], [-12.42, 1.02, 6.9], [-0.01, 2.05, 8.69], [-12.42, 1.02, 10.48], [-14.18, 2.05, 13.96], [-12.41, 1.02, 15.76], [-14.18, 2.05, 17.55], [-12.41, 1.02, 21.08], [-14.18, 2.05, 22.88], [-12.41, 1.02, 24.67], [-14.19, 2.03, 28.14], [-12.42, 1.0, 29.93], [-14.17, 2.03, 31.75], [-0.0, 4.09, 6.9], [-1.78, 5.12, 8.69], [-0.01, 4.09, 10.48], [-1.77, 5.12, 13.96], [0.0, 4.09, 15.76], [-1.77, 5.12, 17.55], [0.0, 4.09, 21.08], [-1.77, 5.12, 22.88], [0.0, 4.09, 24.67], [-1.77, 5.1, 28.15], [-14.17, 4.07, 29.94], [-1.75, 5.1, 31.71], [-6.21, 0.41, 60.41], [-13.31, 0.41, 60.42], [-6.21, 3.49, 60.39], [-13.3, 3.47, 60.39], [-2.68, 0.67, 58.99], [-9.77, 0.15, 58.99], [-1.28, 4.96, 59.27], [-8.37, 1.98, 59.27], [-6.45, 1.94, 59.28], [-13.54, 5.02, 59.28], [-11.14, 1.97, 59.24], [-4.05, 4.98, 59.24], [-5.98, 5.03, 59.28], [-13.07, 1.93, 59.28], [-11.22, 4.96, 59.4], [-4.13, 2.0, 59.4], [-1.2, 1.99, 59.39], [-8.29, 4.97, 59.39], [-9.76, 3.68, 58.85], [-2.67, 3.29, 58.85], [-6.19, 3.46, 57.85], [-13.29, 3.5, 57.85], [-6.21, 0.42, 57.85], [-13.3, 0.4, 57.86], [-2.56, 0.11, 57.22], [-9.67, 0.71, 57.22], [-2.61, 3.56, 57.02], [-9.7, 3.41, 57.02], [-13.19, 3.23, 55.87], [-6.1, 3.74, 55.87], [-7.71, 5.02, 55.85], [-0.62, 1.95, 55.85], [-11.66, 1.92, 55.81], [-4.56, 5.04, 55.81], [-2.69, 1.76, 55.9], [-9.79, 5.2, 55.9], [-11.74, 5.09, 55.86], [-4.64, 1.88, 55.86], [-2.31, 5.11, 55.67], [-9.39, 1.87, 55.67], [-7.5, 1.95, 55.81], [-0.41, 5.01, 55.81], [-6.09, 0.24, 55.7], [-13.19, 0.58, 55.7], [-2.62, 3.5, 54.49], [-9.73, 3.45, 54.49], [-2.63, 0.3, 54.3], [-9.72, 0.53, 54.31], [-13.3, 3.6, 53.94], [-6.2, 3.37, 53.94], [-13.32, 0.4, 53.75], [-6.21, 0.44, 53.76], [-9.8, 3.73, 52.58], [-2.69, 3.27, 52.58], [-8.33, 1.96, 52.46], [-1.24, 5.0, 52.45], [-13.53, 4.89, 52.43], [-6.45, 2.09, 52.43], [-4.16, 4.98, 52.46], [-11.27, 2.0, 52.46], [-13.18, 2.13, 52.45], [-6.07, 4.84, 52.45], [-4.23, 1.94, 52.45], [-11.32, 5.05, 52.45], [-8.2, 5.04, 52.46], [-1.11, 1.93, 52.45], [-2.7, 0.64, 52.34], [-9.77, 0.22, 52.35], [-13.3, 0.39, 51.12], [-6.21, 0.44, 51.12], [-13.28, 3.58, 50.94], [-6.22, 3.41, 50.94], [-9.73, 3.39, 50.61], [-2.62, 3.56, 50.6], [-9.73, 0.43, 50.42], [-2.64, 0.39, 50.42], [-6.15, 0.2, 49.2], [-13.26, 0.62, 49.2], [-0.65, 1.92, 49.08], [-7.73, 5.04, 49.09], [-4.61, 5.03, 49.1], [-11.7, 1.91, 49.09], [-9.86, 4.84, 49.1], [-2.78, 2.12, 49.09], [-4.68, 1.98, 49.08], [-11.76, 4.95, 49.08], [-9.5, 2.08, 49.11], [-2.4, 4.89, 49.11], [-0.51, 5.0, 49.09], [-7.61, 1.96, 49.09], [-13.23, 3.25, 48.96], [-6.16, 3.71, 48.96], [-9.71, 0.43, 47.79], [-2.64, 0.38, 47.78], [-9.73, 3.37, 47.6], [-2.63, 3.6, 47.61], [-6.2, 0.53, 47.23], [-13.29, 0.3, 47.23], [-6.22, 3.47, 47.05], [-13.3, 3.51, 47.05], [-2.71, 0.66, 45.87], [-9.78, 0.2, 45.88], [-6.44, 1.82, 45.73], [-13.54, 5.16, 45.72], [-1.24, 5.03, 45.75], [-8.33, 1.93, 45.74], [-11.26, 1.91, 45.75], [-4.18, 5.07, 45.76], [-6.08, 5.2, 45.74], [-13.16, 1.77, 45.74], [-11.32, 5.01, 45.74], [-4.23, 1.98, 45.75], [-1.1, 1.97, 45.75], [-8.2, 5.0, 45.75], [-9.79, 3.71, 45.63], [-2.68, 3.29, 45.64], [-6.2, 3.46, 44.42], [-13.3, 3.51, 44.41], [-6.19, 0.51, 44.23], [-13.31, 0.34, 44.23], [-2.64, 0.32, 43.9], [-9.71, 0.49, 43.89], [-2.64, 3.5, 43.71], [-9.73, 3.46, 43.71], [-13.24, 3.27, 42.49], [-6.17, 3.69, 42.49], [-7.74, 4.99, 42.38], [-0.64, 1.97, 42.38], [-11.7, 1.95, 42.39], [-4.61, 4.99, 42.38], [-2.76, 1.77, 42.39], [-9.88, 5.19, 42.38], [-11.77, 5.05, 42.38], [-4.66, 1.88, 42.37], [-2.41, 5.15, 42.4], [-9.49, 1.81, 42.41], [-7.6, 1.93, 42.38], [-0.52, 5.03, 42.39], [-6.13, 0.18, 42.26], [-13.25, 0.64, 42.25], [-2.62, 3.5, 41.08], [-9.73, 3.45, 41.08], [-2.63, 0.3, 40.89], [-9.72, 0.53, 40.9], [-13.3, 3.6, 40.53], [-6.2, 3.37, 40.53], [-13.32, 0.4, 40.34], [-6.21, 0.44, 40.35], [-9.76, 3.64, 39.11], [-2.67, 3.33, 39.11], [-8.3, 1.97, 38.97], [-1.21, 5.01, 38.97], [-13.48, 4.88, 39.02], [-6.39, 2.09, 39.03], [-4.13, 5.0, 39.02], [-11.22, 1.97, 39.01], [-13.13, 2.12, 39.1], [-6.04, 4.86, 39.1], [-4.23, 1.98, 38.97], [-11.33, 5.0, 38.97], [-8.18, 4.99, 39.02], [-1.09, 1.97, 39.01], [-2.66, 0.68, 38.97], [-9.76, 0.15, 38.97], [-13.29, 0.47, 37.7], [-6.2, 0.36, 37.71], [-13.31, 3.46, 37.55], [-6.21, 3.51, 37.55], [-9.74, 3.5, 37.02], [-2.65, 3.48, 37.02], [-9.73, 0.42, 37.01], [-2.64, 0.41, 37.01], [-6.19, 0.25, 35.84], [-13.29, 0.58, 35.84], [-0.67, 1.91, 35.56], [-7.72, 5.05, 35.52], [-4.65, 5.04, 35.58], [-11.76, 1.93, 35.54], [-9.93, 5.03, 35.53], [-2.82, 1.96, 35.53], [-4.83, 1.94, 35.52], [-11.91, 5.02, 35.55], [-9.53, 1.98, 35.61], [-2.45, 5.0, 35.61], [-0.47, 5.02, 35.52], [-7.56, 1.95, 35.55], [-13.29, 3.24, 35.66], [-6.18, 3.72, 35.67], [-9.75, 0.45, 34.47], [-2.66, 0.39, 34.47], [-9.74, 3.48, 34.45], [-2.65, 3.5, 34.45]], "largest_force_eV_per_A": 0.028}, "notes_on_the_results": {"warnings": ["Alone, the slab of NbO₂ has states deep in its gap, as a face that isn't fully reconstructed does. Its bare levels, the dipole and the work may therefore be far from a real surface's, and so may the line-up where the crystals hardly bond.", "The joined cell has next to no gap in r²SCAN, so the offsets depend on how the states there are filled."]}, "run_times": ["structure search with the learned potential PET-MAD and D3 (288 atoms): 568 s on 16 vCPUs (Intel Xeon).", "r²SCAN+rVV10 potentials and edges of a bulk crystal in our DFT code, 2 runs (6 to 48 atoms): 4 to 22 s each on 16 vCPUs (AMD EPYC).", "HSE06 band edges of a bulk crystal in our DFT code (6 atoms): 31 s on 16 vCPUs (Intel Xeon).", "HSE06 band edges of a bulk crystal in our DFT code (48 atoms): 22 s on 60 vCPUs (AMD EPYC).", "r²SCAN+rVV10 relaxation of a slab in our DFT code, 4 runs (288 atoms): 1,186 to 3,933 s each on 60 vCPUs (AMD EPYC).", "r²SCAN+rVV10 single point of a slab in our DFT code, 2 runs (288 atoms): 358 to 375 s each on 60 vCPUs (AMD EPYC).", "r²SCAN+rVV10 relaxation of a slab in our DFT code, 3 runs (96 to 192 atoms): 112 to 2,123 s each on 16 vCPUs (AMD EPYC, Intel Xeon).", "r²SCAN+rVV10 single point of a slab in our DFT code, 3 runs (96 to 192 atoms): 109 to 207 s each on 16 vCPUs (AMD EPYC)."]}